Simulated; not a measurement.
{"formula": "Rb2K3AtO6", "space_group": "C2/m", "property": "relaxed structure and formation energy", "method": {"name": "r²SCAN", "program": "our DFT code", "known_error": "On oxides and halides in our tests, it missed measured formation enthalpies by 0.07 eV per atom and volumes by 1% on average."}, "notes": ["A learned potential took the relaxation's first steps, and DFT finished it. No distortion of lower symmetry was looked for, except any that an order of spins or orbitals brings, so the crystal may be unstable against one.", "The values with spin–orbit coupling rest on a further run, with no atom moved. All the others leave it out. In our tests on six compounds, our DFT code and VASP differed by 0.01 eV per atom on average in the coupling's effect on the formation energy.", "The hull is built from a list of measured and predicted phases of these elements, in the same method. Most of those were relaxed by a learned potential and then loosely by DFT, which in a few left the potential's cell as it was.", "A label such as K1 counts that element's sites, in the structure's order.", "Our list of phases has no other structure of this formula, so none was compared.", "Nearly all the compounds of At from which the hull is built are copies of like elements' compounds, so a missing competing phase is likelier than usual.", "Spin–orbit coupling, left out unless a result names it, is strong in At. In our r²SCAN tests it raised four astatides' formation energies by 0.2 eV per At atom, lowered KAtF₄'s by as much, and narrowed the astatides' gaps by up to 0.9 eV.", "Astatine has no stable isotope, so this crystal is radioactive.", "The gap in r²SCAN is typically 20 to 30% too narrow, by our tests."], "structure": {"cell": {"a": 6.577, "b": 11.229, "c": 6.577, "beta": 112.38}, "sites": [["Rb", "4g", 0, 0.3211, 0], ["K", "2a", 0, 0, 0], ["K", "4h", 0, 0.1653, 0.5], ["At", "2d", 0, 0.5, 0.5], ["O", "4i", 0.3188, 0, 0.6875], ["O", "8j", 0.198, 0.3725, 0.6952]], "relaxed_in": "r²SCAN", "before_relaxation": {"source": "a guess, made by putting other elements into another crystal's structure, with its cell estimated from like compounds, by learned potentials and a fit to DFT's volumes", "space_group": "C2/m", "cell": {"a": 6.557, "b": 11.251, "c": 6.562, "beta": 112.06}, "sites": [["Rb", "4g", 0, 0.3227, 0], ["K", "2a", 0, 0, 0], ["K", "4h", 0, 0.1656, 0.5], ["At", "2d", 0, 0.5, 0.5], ["O", "4i", 0.3144, 0, 0.6898], ["O", "8j", 0.2004, 0.3715, 0.6969]]}}, "values": {"formation_energy_eV_per_atom": -1.265, "energy_above_hull_meV_per_atom": 0, "band_gap_eV": 1.54, "gap_is_direct": false, "least_direct_gap_eV": 1.59, "density_g_per_cm3": 4.39, "volume_Å3_per_atom": 18.71, "magnetic_order": "none", "formation_energy_with_spin_orbit_eV_per_atom": -1.203, "band_gap_with_spin_orbit_eV": 1.58, "least_direct_gap_with_spin_orbit_eV": 1.62, "dimensions_of_bonding": 3, "is_polar": false, "nearest_neighbours_Å": {"At–O": 2.01, "K–O": 2.64, "Rb–O": 2.8}, "neighbours": {"Rb": "6 O (2 at 2.80, 2 at 2.83 and 2 at 3.11 Å)", "K1": "6 O (4 at 2.64 and 2 at 3.45 Å)", "K2": "6 O (2 at 2.72, 2 at 2.74 and 2 at 2.78 Å)", "At": "6 O (2 at 2.01 and 4 at 2.03 Å)", "O1": "1 At at 2.01 Å, 3 K (2 at 2.72 and 1 at 3.45 Å) and 2 Rb at 2.80 Å", "O2": "1 At at 2.03 Å, 3 K (1 at 2.64, 1 at 2.74 and 1 at 2.78 Å) and 2 Rb at 2.83 and 3.11 Å"}, "shortest_distances_of_other_pairs_Å": {"Rb–K": 3.61, "Rb–Rb": 3.66, "K–At": 3.66, "K–K": 3.71}, "lowest_mixture_of_other_formulas": [{"formula": "Rb3K2AtO6", "space_group": "C2/m", "share_of_atoms": 0.667, "formation_energy_eV_per_atom": -1.248, "structure_is_by_analogy": true}, {"formula": "K5AtO6", "space_group": "C2/m", "share_of_atoms": 0.333, "formation_energy_eV_per_atom": -1.284, "structure_is_by_analogy": true}], "energy_above_that_mixture_meV_per_atom": -5}, "notes_on_the_results": {"notes": ["The formation energy is relative to bcc Rb, bcc K, solid At₂ (a calculated form, as the solid has never been made) and O₂ molecules.", "The relaxed crystal is itself among the listed phases, one built by analogy with a form of Rb₂K₃IO₆.", "No moments survive from a start with parallel spins.", "The band gap is indirect, from the zone-boundary point k = (0.5, 0.5, −0.5) to Γ. The least direct gap lies at Γ. Here k is in the reciprocal axes of the conventional cell."]}, "run_times": {"relaxation_and_ground_state": ["The learned potential PET-MAD, first guess at the structure, which DFT may not use (12 atoms): 12 s on 4 vCPUs (Intel Xeon).", "Our DFT code, r²SCAN single point, 3 runs (12 atoms): from 7 s (3×3×3 k-mesh) to 37 s (40 k-points, spin-polarised) on 4 vCPUs, summing to 58 s.", "Our DFT code, r²SCAN relaxation (12 atoms, 40 k-points, 8 steps): 86 s on 4 vCPUs (Intel Xeon).", "Our DFT code, r²SCAN single point with band energies (12 atoms, 40 k-points, bands at 108 k-points): 12 s on 16 vCPUs (Intel Xeon).", "Our DFT code, r²SCAN single point with band energies (12 atoms, 40 k-points, bands at 36 k-points): 18 s on 4 vCPUs (Intel Xeon).", "Our DFT code, r²SCAN+SOC single point with band energies (12 atoms, 3×3×3 k-mesh, bands at 12 k-points): 15 s on 16 vCPUs (AMD EPYC).", "Together these used 19 vCPU-minutes."]}}